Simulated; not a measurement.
{"formula": "MoAt3", "space_group": "P6_3/mcm", "property": "altermagnetism and spin splitting", "method": {"name": "r²SCAN+rVV10", "program": "dft", "known_error": "Its classing of a given order agreed with a second analysis for all 137 antiferromagnets in our tests, so it is as sure as the calculated order and structure."}, "notes": ["These values belong to the calculated collinear order, which may well not be the real one, and another order would have others.", "The values leave out spin–orbit coupling.", "The remaining notes are on the crystal's structure and ground state.", "Nearly all the compounds of At from which the hull is built are copies of like elements' compounds, so a missing competing phase is likelier than usual.", "Spin–orbit coupling, left out unless a result names it, is strong in At. In our r²SCAN tests it raised four astatides' formation energies by 0.2 eV per At atom, lowered KAtF₄'s by as much, and narrowed the astatides' gaps by up to 0.9 eV.", "Without a U, the gap in r²SCAN+rVV10 of a compound with moments on an open d shell can be several times too narrow.", "With spin–orbit coupling a gap in r²SCAN+rVV10 is usually too narrow, so it needn't be nearer the real one than the gap without.", "r²SCAN+rVV10 can choose the wrong magnetic order, or give one to a crystal that really has none."], "caution": "The crystal's structure or ground state is in some doubt; see the notes after the results.", "structure": {"cell": {"a": 7.31, "c": 6.687}, "sites": [["Mo", "2b", 0, 0, 0], ["At", "6g", 0.3229, 0, 0.25]], "relaxed_in": "r²SCAN+rVV10", "starting_structure": "a guess, made by putting other elements into another crystal's structure, with its cell estimated from like compounds, by learned potentials and a fit to DFT's volumes"}, "values": {"is_altermagnet": false, "largest_spin_moment_within_a_sphere_μB": 2.23, "best_other_order_less_best_altermagnet_meV_per_magnetic_atom": -2.1}, "ground_state": {"method": "r²SCAN+rVV10", "program": "dft", "energy_above_hull_meV_per_atom": 33, "magnetic_order": "antiferromagnetic"}, "notes_on_the_results": {"notes": ["In the calculated order, spins are opposed in all of the Mo–Mo pairs at 3.34 Å. The real crystal's pattern can be another.", "It isn't an altermagnet, since a translation takes one spin's atoms to the other's, which makes the two spins' bands the same at every k-point. Of the orders that were searched, the best altermagnet lies 2.1 meV per Mo higher. That compares the best order of each sort on the structure and k-points of the search's rougher runs, and so leaves out what each gains by relaxing. The two oppose about the same shares of the near pairs of spins, so a list of orders by those shares may show them as one.", "The remaining notes are on the crystal's structure and ground state.", "The ground state's band edges weren't searched for again with spin–orbit coupling, so its gap with that may be too wide."]}}